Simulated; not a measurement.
{"reaction": "MoOF4 + SiHCl3 → MoO(SiCl3)F3 + HF", "what": "Silylation in the gas: the SiCl3 of SiHCl3 takes the place of F on Mo, and that leaves with its H.", "about": "One reaction of two uncharged molecules in the gas. The first is a precursor for atomic layer or chemical vapour deposition, a fragment of one or the product of its earlier exchanges, and the other a co-reactant, etchant, by-product or radical that it may meet. Such reactions run where doses overlap, and are only analogues of those on a surface. The reaction was listed by rule, so the same pair may react faster in another way, and its molecules may never have been made. Each is taken as a monomer, though some, such as BH3 and many of Al's, dimerise. Formulas show which atoms are joined, and no multiple bonds.", "method": {"program": "PySCF 2.15.1, in Gaussian basis sets with density fitting. Elements beyond Kr have scalar-relativistic core potentials, and lighter ones no relativity.", "search": "The learned potential OrbMol-v2 searched each molecule's shapes, conformers and spins. It sought the path from random guesses with the bonds half made, and by drawing the free molecules together, and followed each saddle down on both sides. Isomers of one complex are taken to interconvert freely.", "structures": "The lowest few forms of each molecule and the lowest path's saddles were relaxed in ωB97X-D3(BJ), in def2-TZVP with def2-SVP on C and H. So were that path's intermediates, and the reactants' complex and the deepest one where the potential binds them by over 34 kJ/mol, in one whole spin. That functional also gave the harmonic vibrations (by finite differences), the dipoles, the Mayer bond orders and the Hirshfeld charges, whose free atoms are spherical, spin-restricted Hartree–Fock ones. A structure that is marked as repeated is ωB97X-V's instead, as are its vibrations.", "energies": "Single points on those structures in def2-TZVPD, with no counterpoise correction. ωB97M-V is the main method, and each molecule has the spin that is lowest in it. Open shells are unrestricted, and so is a singlet saddle, pair's complex or molecule with a partly filled d shell, where ωB97X-D3(BJ) finds that lower. Those states were tested for stability only in that functional, from which the others start. The d⁰ molecules of Cr, Ru and Os were tested too, unless a doubt says otherwise, but are taken as open shells only where all four functionals prefer that by 8 kJ/mol or more, since exact exchange favours it. Other singlet molecules are restricted and untested. r²SCAN has no exact exchange, and usually puts barriers too low. Spin–orbit coupling is left out, but for the levels of free O, OH and halogen atoms, which are from separate first-order PBE0 runs in our DFT code.", "CCSD(T)": "On restricted Hartree–Fock orbitals with a frozen core, in def2-TZVPP, plus MP2's change on going to def2-QZVPP. It isn't extrapolated to a complete basis. Transition metals' outer s and p shells, and the d shells of Ga to Br and In to I, are correlated in these valence bases with no counterpoise correction, which overbinds their saddles and complexes (by up to 26 kJ/mol, or 39%, in a few tests in MP2).", "thermal_terms": "Ideal gases at 1 bar, of rigid rotors with unscaled harmonic vibrations, each in one conformer. The entropy of modes under about 100 cm⁻¹ is damped by Grimme's formula. All the methods share these terms.", "rates": "Transition-state theory from the free reactants over each saddle, with Eckart's tunnelling. That is in series with their meeting, as hard spheres 5 Å across, and with the products' parting, by detailed balance with such a meeting (or for a single product, with its falling apart at kT/h). They're forward rates, in the limit of high pressure, with any complex in a steady state. An error of 10 kJ/mol changes one eightfold at 300 °C. The shared entropies' error can be tenfold too, and isn't in the spread."}, "known_errors": ["Against measurements on small molecules, ωB97M-V missed three of our five marks. Its reaction enthalpies are off by 7 kJ/mol on average (8%) in 27 cases with no transition metal, which passed, and by 20 (24%) in 14 with one, which missed. Its 16 rates of abstraction are off threefold on average, which passed. Its 12 other rates are off twentyfold, and their changes between like cases by 106%, which missed. The worst are its only two of transition metals: Ti(NMe2)4 with NH3 is ten million times too slow, for no known reason, and Fe(CO)4 with H2, which changes spin, 20,000 times too fast. Its 20 activation energies are off by 7 kJ/mol (42%), which missed. In that order CCSD(T), which lacks that Ti case, is off by 6%, 16%, elevenfold, eightfold and 21%. Four more cases have no calculated rate. Nearly all the rates are of silanes and germanes, and none is of Mo, W, Ru, Rh or Ir, nor of an exchange between centres, a silylation, an addition to an oxo or a transfer of O.", "In 47 random cases with a rate, most of them small, a separate search from other random starts gave one over ten times higher in 1 (2%), by 300,000 times, and over ten times lower in 2.", "DFT refines only the potential's lowest saddle for a stage, unless that fails. "], "molecules": {"MoOF4": {"spin": "singlet", "reacting_bonds": ["Mo–F 1.84 Å, order 0.90"], "charges_e": ["Mo +1.13"], "dipole_D": 0.24, "symmetry_number": 4}, "SiHCl3": {"spin": "singlet", "reacting_bonds": ["H–Si 1.47 Å, order 0.94"], "dipole_D": 0.83, "symmetry_number": 3}, "MoO(SiCl3)F3": {"spin": "singlet", "reacting_bonds": ["Mo–Si 2.54 Å, order 0.88"], "charges_e": ["Mo +0.92"], "dipole_D": 0.44, "symmetry_number": 1}, "HF": {"spin": "singlet", "reacting_bonds": ["H–F 0.93 Å, order 0.97"], "dipole_D": 1.9, "symmetry_number": 1}}, "reaction_enthalpy_at_298_K_kJ_mol": {"ωB97M-V": 94.2, "PW6B95-D3(BJ)": 90.5, "PBE0-D3(BJ)": 88.1, "r²SCAN-D4": 116.2, "CCSD(T)": 91.3, "range": "28.1 kJ/mol, 29% of their mean size", "signs": "agree"}, "of_which_zero_point_kJ_mol": -3.1, "reaction_entropy_at_298_K_J_mol_K": -8.4, "ωB97M-V_reaction_free_energy_at_1_bar_kJ_mol": {"100 °C": 98.1, "200 °C": 99.9, "300 °C": 101.6, "400 °C": 103.3}, "paths": [{"whole_spin": "singlet", "tries": 192, "path": "The lowest found. A lower one may exist.", "stages": [{"repeated": "So it was repeated in ωB97X-V, which gave any structure and vibrations here. ", "saddle_between": "the reactants' complex and the products' complex, by descents in DFT", "imaginary_mode_cm-1": "1240i", "enthalpy_over_the_free_reactants_at_298_K_kJ_mol": {"ωB97M-V": 202.7, "PW6B95-D3(BJ)": 193.4, "PBE0-D3(BJ)": 183.2, "r²SCAN-D4": 184.2, "CCSD(T)": 196.6, "range": "19.5 kJ/mol, 10% of their mean size", "signs": "agree"}, "of_which_zero_point_kJ_mol": -5.8, "entropy_at_298_K_J_mol_K": -159.1, "parting": ["Mo–F 2.13 Å, order 0.40", "H–Si 1.80 Å, order 0.33"], "forming": ["Mo–Si 2.92 Å, order 0.53", "H–F 1.23 Å, order 0.36"], "other_bonds_between_the_two": ["Mo–H 1.98 Å, order 0.20"], "charge_on_the_first_reactants_atoms_e": -0.05, "structure_Å": "Mo 0.00 0.00 0.00; F -0.38 1.70 0.52; F 0.36 0.47 -2.05; F 1.82 0.19 0.02; F -1.65 -0.35 -0.71; O -0.12 -1.00 1.30; Cl 2.25 -3.08 -0.27; Si 0.68 -2.47 -1.40; H 0.49 -0.72 -1.78; Cl 1.14 -2.72 -3.37; Cl -0.96 -3.57 -0.96"}], "lowest_complexes_found": [{"what": "the products' complex", "enthalpy_over_the_free_reactants_at_298_K_kJ_mol": {"ωB97M-V": 65.0, "PW6B95-D3(BJ)": 63.8, "PBE0-D3(BJ)": 60.8, "r²SCAN-D4": 80.3, "range": "19.5 kJ/mol, 29% of their mean size", "signs": "agree"}, "entropy_at_298_K_J_mol_K": -143.6, "parting": ["Mo–F 2.49 Å, order 0.22", "H–Si 2.87 Å, order 0.00"], "forming": ["Mo–Si 2.58 Å, order 0.87", "H–F 0.95 Å, order 0.88"], "charge_on_the_first_reactants_atoms_e": -0.14}]}], "rates": {"°C": [100, 200, 300, 400], "log10_rate_constant_cm3_per_molecule_and_s": {"ωB97M-V": [-42.7, -36.8, -32.9, -30.2], "PW6B95-D3(BJ)": [-41.4, -35.8, -32.1, -29.4], "PBE0-D3(BJ)": [-40.0, -34.7, -31.2, -28.7], "r²SCAN-D4": [-40.1, -34.8, -31.3, -28.7], "CCSD(T)": [-41.9, -36.2, -32.4, -29.7], "range": [2.7, 2.1, 1.7, 1.5]}, "ωB97M-V_log10_chance_per_collision": [-33.1, -27.3, -23.4, -20.7], "ωB97M-V_limited_at_300_°C_by": "a saddle", "ωB97M-V_tunnelling_factor_at_the_highest_saddle": [3.2, 2.0, 1.6, 1.4]}, "run_times": ["search over shapes, conformers and spins, with the learned potential OrbMol-v2, 4 runs (2 to 9 atoms): 12 to 24 s each on 4 vCPUs (AMD EPYC, Intel Xeon).", "ωB97X-D3(BJ) relaxations and vibrations, and single points in four functionals, in PySCF, 2 runs (5 to 6 atoms): 83 to 175 s each on 8 vCPUs (AMD EPYC, Intel Xeon).", "ωB97X-D3(BJ) relaxations and vibrations, and single points in four functionals, in PySCF (9 atoms): 601 s on 16 vCPUs (AMD EPYC).", "ωB97X-D3(BJ) relaxations and vibrations, and single points in four functionals, in PySCF (2 atoms): 10 s on 4 vCPUs (AMD EPYC).", "search for a reaction's path, with the learned potential OrbMol-v2, 2 runs (11 atoms): 250 to 450 s each on 16 vCPUs (AMD EPYC).", "ωB97X-D3(BJ) saddle search and vibrations, and single points in four functionals, in PySCF (11 atoms): 2,082 s on 16 vCPUs (AMD EPYC).", "ωB97X-V saddle search and vibrations, and single points in four functionals, in PySCF (11 atoms): 2,671 s on 32 vCPUs (AMD EPYC).", "ωB97X-D3(BJ) relaxation of a complex, its vibrations, and single points in four functionals, in PySCF (11 atoms): 1,009 s on 16 vCPUs (AMD EPYC).", "CCSD(T) in a triple-zeta basis, and MP2 in that and a quadruple-zeta one, in PySCF (11 atoms): 2,520 s on 32 vCPUs (Intel Xeon).", "CCSD(T) in a triple-zeta basis, and MP2 in that and a quadruple-zeta one, in PySCF (6 atoms): 485 s on 8 vCPUs (AMD EPYC).", "CCSD(T) in a triple-zeta basis, and MP2 in that and a quadruple-zeta one, in PySCF, 2 runs (2 to 5 atoms): 4 to 143 s each on 4 vCPUs (AMD EPYC).", "CCSD(T) in a triple-zeta basis, and MP2 in that and a quadruple-zeta one, in PySCF (9 atoms): 2,533 s on 16 vCPUs (AMD EPYC)."]}